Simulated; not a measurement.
{"series": "Guests on sites of Zn at the inversion domain boundary of the type IDB* on (1 0 -1 0) in wurtzite ZnO", "what_changes": "the guest", "about": "These values are gathered from the members' own records, and the series may have further members that aren't given here. A pair of members is compared in the methods that have both. The methods disagree on it if two put it in opposite orders, each by more than any stated margin, and it's otherwise too close to tell if one is within that margin. Signs are counted likewise. A percentage is null where the mean size is within the margin. Agreement between methods doesn't show that they're right.", "quantities": [{"quantity": "the segregation energy on the site nearest the fault's middle, in eV", "methods_and_checks": ["Each energy is against a site far from the fault, and is negative where the fault binds the guest. r²SCAN relaxed a member in the DFT code, with plane waves and PAW, and any other functional is a single point on that structure, scaled to its own volume but for HSE06 and TASK. No segregation energy has been checked against a measurement."], "members": [{"member": "Li on a site of Zn, at a charge of −1", "r2SCAN": -0.064, "HSE06": -0.068, "PBEsol": -0.058}, {"member": "Be on a site of Zn, neutral", "r2SCAN": -0.046, "HSE06": -0.061, "PBEsol": -0.039}, {"member": "Na on a site of Zn, at a charge of −1", "r2SCAN": -0.096, "HSE06": -0.087, "PBEsol": -0.095}, {"member": "Mg on a site of Zn, neutral", "r2SCAN": -0.005, "HSE06": -0.005, "PBEsol": -0.006}, {"member": "Al on a site of Zn, at a charge of +1", "r2SCAN": 0.036, "HSE06": 0.031, "PBEsol": 0.033}, {"member": "Ca on a site of Zn, neutral", "r2SCAN": -0.092, "HSE06": -0.073, "PBEsol": -0.085}, {"member": "Sc on a site of Zn, at a charge of +1", "r2SCAN": 0.004, "HSE06": 0.011, "PBEsol": 0.0}, {"member": "Mn on a site of Zn, neutral", "r2SCAN": -0.014, "HSE06": -0.009, "PBEsol": -0.015}, {"member": "Fe on a site of Zn, at a charge of +1", "r2SCAN": 0.034, "HSE06": 0.035, "PBEsol": 0.026}, {"member": "Co on a site of Zn, neutral", "r2SCAN": -0.009, "HSE06": 0.0, "PBEsol": -0.021}, {"member": "Cu on a site of Zn, at a charge of −1", "note": "At some sites the cell has almost no gap, so a level is partly filled, and the guest needn't have the cell's charge.", "r2SCAN": -0.155, "HSE06": -0.335, "PBEsol": -0.106}, {"member": "Ga on a site of Zn, at a charge of +1", "r2SCAN": 0.05, "HSE06": 0.05, "PBEsol": 0.044}, {"member": "Ag on a site of Zn, at a charge of −1", "r2SCAN": -0.149, "HSE06": -0.128, "PBEsol": -0.147}, {"member": "Cd on a site of Zn, neutral", "r2SCAN": -0.032, "HSE06": -0.018, "PBEsol": -0.031}, {"member": "In on a site of Zn, at a charge of +1", "r2SCAN": 0.018, "HSE06": 0.036, "PBEsol": 0.011}, {"member": "Hg on a site of Zn, neutral", "r2SCAN": -0.089, "HSE06": -0.067, "PBEsol": -0.085}], "agreement": {"margin": 0.01, "all methods": {"on_each_member's_sign": {"agree": 12, "disagree": 0, "too_close_to_tell": 4}, "on_each_pair's_order": {"agree": 102, "disagree": 1, "too_close_to_tell": 17}}, "HSE06 against r2SCAN": {"on_each_member's_sign": {"agree": 12, "disagree": 0, "too_close_to_tell": 4}, "on_each_pair's_order": {"agree": 104, "disagree": 0, "too_close_to_tell": 16}, "mean_difference": -0.00494, "mean_absolute_difference_as_percent_of_the_mean_size": 36.8, "mean_absolute_difference_in_changes_between_members_as_percent_of_their_mean_size": 46.0}, "PBEsol against r2SCAN": {"on_each_member's_sign": {"agree": 13, "disagree": 0, "too_close_to_tell": 3}, "on_each_pair's_order": {"agree": 109, "disagree": 0, "too_close_to_tell": 11}, "mean_difference": 0.00219, "mean_absolute_difference_as_percent_of_the_mean_size": 13.3, "mean_absolute_difference_in_changes_between_members_as_percent_of_their_mean_size": 16.3}}}, {"quantity": "the segregation energy on the next site, 1.9 Å from the fault's middle, in eV", "methods_and_checks": ["Each energy is against a site far from the fault, and is negative where the fault binds the guest. r²SCAN relaxed a member in the DFT code, with plane waves and PAW, and any other functional is a single point on that structure, scaled to its own volume but for HSE06 and TASK. No segregation energy has been checked against a measurement."], "members": [{"member": "Li on a site of Zn, at a charge of −1", "r2SCAN": 0.058, "HSE06": 0.06, "PBEsol": 0.055}, {"member": "Be on a site of Zn, neutral", "r2SCAN": -0.088, "HSE06": -0.093, "PBEsol": -0.085}, {"member": "Na on a site of Zn, at a charge of −1", "r2SCAN": 0.132, "HSE06": 0.138, "PBEsol": 0.127}, {"member": "Mg on a site of Zn, neutral", "r2SCAN": -0.017, "HSE06": -0.015, "PBEsol": -0.012}, {"member": "Al on a site of Zn, at a charge of +1", "r2SCAN": -0.116, "HSE06": -0.117, "PBEsol": -0.109}, {"member": "Ca on a site of Zn, neutral", "r2SCAN": 0.052, "HSE06": 0.057, "PBEsol": 0.049}, {"member": "Sc on a site of Zn, at a charge of +1", "r2SCAN": -0.064, "HSE06": -0.063, "PBEsol": -0.063}, {"member": "Mn on a site of Zn, neutral", "r2SCAN": 0.017, "HSE06": 0.02, "PBEsol": 0.014}, {"member": "Fe on a site of Zn, at a charge of +1", "r2SCAN": -0.081, "HSE06": -0.084, "PBEsol": -0.08}, {"member": "Co on a site of Zn, neutral", "r2SCAN": 0.005, "HSE06": 0.004, "PBEsol": 0.001}, {"member": "Cu on a site of Zn, at a charge of −1", "note": "At some sites the cell has almost no gap, so a level is partly filled, and the guest needn't have the cell's charge.", "r2SCAN": 0.068, "HSE06": 0.113, "PBEsol": 0.062}, {"member": "Ga on a site of Zn, at a charge of +1", "r2SCAN": -0.087, "HSE06": -0.087, "PBEsol": -0.083}, {"member": "Ag on a site of Zn, at a charge of −1", "r2SCAN": 0.192, "HSE06": 0.199, "PBEsol": 0.177}, {"member": "Cd on a site of Zn, neutral", "r2SCAN": 0.063, "HSE06": 0.064, "PBEsol": 0.061}, {"member": "In on a site of Zn, at a charge of +1", "r2SCAN": -0.03, "HSE06": -0.029, "PBEsol": -0.028}, {"member": "Hg on a site of Zn, neutral", "r2SCAN": 0.091, "HSE06": 0.09, "PBEsol": 0.087}], "agreement": {"margin": 0.01, "all methods": {"on_each_member's_sign": {"agree": 15, "disagree": 0, "too_close_to_tell": 1}, "on_each_pair's_order": {"agree": 111, "disagree": 1, "too_close_to_tell": 8}}, "HSE06 against r2SCAN": {"on_each_member's_sign": {"agree": 15, "disagree": 0, "too_close_to_tell": 1}, "on_each_pair's_order": {"agree": 111, "disagree": 1, "too_close_to_tell": 8}, "mean_difference": 0.00387, "mean_absolute_difference_as_percent_of_the_mean_size": 7.2, "mean_absolute_difference_in_changes_between_members_as_percent_of_their_mean_size": 8.5}, "PBEsol against r2SCAN": {"on_each_member's_sign": {"agree": 15, "disagree": 0, "too_close_to_tell": 1}, "on_each_pair's_order": {"agree": 113, "disagree": 0, "too_close_to_tell": 7}, "mean_difference": -0.00138, "mean_absolute_difference_as_percent_of_the_mean_size": 5.9, "mean_absolute_difference_in_changes_between_members_as_percent_of_their_mean_size": 5.8}}}]}